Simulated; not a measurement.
{"material": "amorphous As₂₇Si₅S₅₅.₈Te₁₂.₂", "family": "chalcogenide glasses", "design": {"Ge": 0, "As": 27, "Sb": 0, "Si": 5, "Ga": 0, "chalcogens": {"S": 82, "Te": 18}}, "nominal_atomic_percent": {"As": 27, "Si": 5, "S": 55.76, "Te": 12.24}, "method": "One small cell of this glass, which a learned potential quenched from the melt. r²SCAN-D3 in the DFT code relaxed the atoms without spin, in a cell whose volume the potential had set, and HSE06 was run on the result. A gap lies between a cell's highest filled and lowest empty levels at Γ. The gap without tail states leaves about four orbitals per hundred atoms out of each band. The formation energy is from the elements' crystals, with no correction. The quench is many orders of magnitude faster than any real melt's, and the glass has no hydrogen or pores, so a deposited film may be denser or lighter. This composition may crystallise or unmix when it is really melted. In tests r²SCAN-D3 lowered the potential's resting cells by 20 to 75 meV/atom, so the potential's structures are approximate.", "check_against_measurements": "None of these values has been checked against measurements.", "atoms_in_the_cell": {"As": 22, "S": 45, "Si": 4, "Te": 10}, "shows_crystalline_order": false, "formation_energy_ev_per_atom": -0.12, "r2scan_gap_ev": 1.207, "r2scan_gap_without_tail_states_ev": 1.731, "hse06_gap_ev": 1.7, "hse06_gap_without_tail_states_ev": 2.255, "relaxation": {"converged": true, "steps": 35, "energy_change_ev": -2.529, "largest_force_left_ev_per_angstrom": 0.051}, "structure_from_the_learned_potential": {"cubic_cell_side_angstrom": 13.244, "positions_angstrom": {"As": [[5.712, 6.741, 4.046], [9.036, 11.69, 4.309], [12.618, 0.661, 7.218], [6.566, 12.7, 11.193], [2.012, 9.239, 1.745], [6.473, 3.834, 2.16], [12.275, 7.182, 6.201], [9.642, 4.984, 6.227], [5.287, 0.132, 1.137], [11.052, 1.478, 3.054], [9.427, 8.855, 8.866], [12.257, 7.192, 10.032], [10.206, 8.816, 12.259], [1.487, 10.949, 11.77], [7.904, 11.465, 7.871], [9.138, 1.332, 10.933], [7.121, 7.784, 0.04], [9.482, 2.125, 7.704], [1.411, 4.299, 10.136], [1.87, 12.475, 0.505], [6.617, 6.008, 9.992], [13.238, 4.306, 2.677]], "S": [[5.138, 0.863, 12.246], [7.244, 1.059, 9.692], [12.502, 9.2, 5.157], [12.276, 7.895, 12.19], [10.93, 6.113, 4.731], [0.345, 7.7, 2.13], [2.535, 12.308, 10.285], [8.941, 9.722, 6.823], [11.18, 3.69, 11.723], [5.869, 10.586, 8.422], [2.878, 4.098, 8.414], [10.74, 10.377, 0.589], [6.735, 7.057, 7.932], [3.879, 11.566, 1.014], [8.889, 10.851, 9.816], [3.073, 1.299, 3.478], [10.497, 0.094, 7.759], [11.704, 9.11, 8.943], [12.987, 2.349, 3.82], [6.954, 8.017, 11.024], [9.301, 7.217, 0.322], [8.42, 13.09, 12.439], [3.804, 1.816, 1.662], [12.69, 11.812, 11.246], [8.907, 9.556, 3.455], [7.226, 10.092, 0.255], [2.165, 6.316, 10.976], [2.642, 9.23, 3.94], [8.822, 3.532, 4.656], [0.0, 1.474, 9.285], [0.677, 11.097, 1.838], [8.192, 2.666, 1.359], [0.23, 11.843, 7.702], [8.647, 5.091, 9.995], [11.142, 4.556, 1.837], [11.161, 3.512, 7.053], [0.734, 3.528, 0.651], [8.527, 1.749, 5.623], [8.527, 12.54, 2.255], [7.402, 5.828, 2.841], [1.048, 6.462, 5.443], [1.245, 7.556, 9.622], [3.938, 5.524, 3.281], [2.616, 2.965, 11.509], [11.519, 1.108, 0.846]], "Si": [[0.82, 8.142, 4.156], [11.878, 3.174, 0.36], [0.537, 12.689, 9.63], [8.847, 10.539, 1.56]], "Te": [[4.326, 2.782, 5.068], [4.259, 2.592, 9.736], [5.853, 5.378, 6.386], [5.639, 4.663, 13.009], [4.935, 10.017, 6.272], [8.507, 3.77, 12.25], [5.754, 12.244, 4.867], [11.627, 12.388, 4.162], [3.563, 6.211, 0.976], [5.025, 0.854, 6.88]]}}, "structure_relaxed_by_dft": {"cubic_cell_side_angstrom": 13.244, "positions_angstrom": {"As": [[6.332, 7.1, 4.499], [9.161, 11.391, 4.417], [12.751, 0.564, 6.928], [5.848, 12.975, 11.519], [2.02, 10.024, 1.901], [6.714, 4.122, 2.502], [12.874, 6.992, 6.446], [10.392, 4.678, 6.395], [5.087, 1.061, 1.271], [11.098, 1.104, 2.808], [9.287, 8.735, 9.067], [12.308, 7.492, 10.056], [10.139, 8.923, 12.213], [2.159, 11.073, 11.525], [7.569, 11.043, 7.763], [8.715, 1.074, 11.165], [7.09, 7.648, 0.127], [9.632, 1.714, 8.226], [1.425, 4.581, 9.233], [2.123, 12.91, 13.192], [6.128, 5.793, 10.322], [0.221, 3.746, 2.337]], "S": [[4.979, 1.718, 12.339], [6.951, 0.781, 9.782], [12.073, 8.744, 5.211], [12.304, 8.322, 12.19], [12.314, 5.072, 5.307], [0.497, 8.33, 2.145], [3.044, 12.19, 9.72], [8.692, 9.252, 6.911], [10.644, 4.061, 11.831], [5.707, 10.053, 8.595], [2.464, 4.084, 7.241], [10.447, 10.61, 0.457], [5.301, 6.414, 8.275], [4.04, 12.316, 1.047], [8.6, 10.777, 9.799], [3.139, 1.537, 3.895], [10.734, 13.07, 7.757], [11.503, 9.2, 8.828], [0.012, 1.628, 3.195], [6.693, 7.901, 11.142], [9.328, 7.274, 0.289], [7.759, 13.051, 12.729], [3.4, 2.425, 2.094], [0.07, 11.613, 10.834], [8.998, 9.35, 3.419], [6.929, 9.946, 0.515], [2.306, 6.514, 10.159], [1.958, 10.387, 4.17], [9.684, 3.013, 5.012], [0.435, 1.314, 8.893], [0.657, 11.671, 1.153], [8.23, 2.951, 1.417], [0.518, 11.785, 7.246], [8.074, 4.842, 9.705], [11.245, 4.16, 2.107], [11.249, 3.244, 7.98], [0.392, 3.373, 0.058], [8.37, 2.2, 6.338], [8.295, 12.379, 2.536], [7.864, 5.979, 3.172], [1.63, 7.13, 5.406], [1.175, 8.06, 9.401], [4.502, 5.784, 4.232], [2.831, 3.399, 10.466], [11.038, 1.029, 0.43]], "Si": [[0.708, 8.667, 4.23], [11.542, 3.091, 0.265], [1.021, 12.549, 9.17], [8.656, 10.464, 1.625]], "Te": [[5.027, 2.284, 5.361], [4.175, 2.793, 8.345], [6.887, 5.615, 6.637], [5.144, 4.865, 0.409], [4.404, 9.562, 6.593], [8.244, 3.718, 12.11], [5.647, 11.297, 4.907], [11.715, 12.002, 3.843], [3.652, 6.483, 2.095], [4.572, 13.231, 6.734]]}}, "run_times": ["a learned potential's quench at 0.5 K/ps in LAMMPS, 4 melts to a run, 4 runs (400 atoms): 5,717 to 7,730 s each on 4 vCPUs (AMD EPYC).", "a learned potential's quench of 6 small cells in LAMMPS (81 atoms): 196 s on 4 vCPUs (AMD EPYC).", "r²SCAN-D3 relaxation, 6 runs (81 to 82 atoms): 97 to 354 s each on 16 vCPUs (AMD EPYC, Intel Xeon).", "r²SCAN-D3 single point, 6 runs (81 to 82 atoms): 7 to 33 s each on 16 vCPUs (AMD EPYC, Intel Xeon).", "HSE06 single point, 6 runs (81 to 82 atoms): 17 to 58 s each on 16 vCPUs (AMD EPYC, Intel Xeon)."]}